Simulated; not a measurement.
{"formula": "CaPtF5", "space_group": "C2/c", "property": "magnetic ground state among collinear orders", "method": {"name": "r²SCAN", "program": "dft", "known_error": "On insulators without a U in our tests, it told rightly whether a magnet has a net moment or is an antiferromagnet in 124 of 135, missed measured ordered moments by 0.4 μB on average, and gave an order to 9 of 22 that really have none. Its competing phases and elements may have used any of our builds. Put on one zero, their energies agreed within 0.13 meV per atom in nine of ten, but about one magnetic run in fifty ended in another state."}, "notes": ["The moments are spins alone, and a site's is that within a sphere whose radius is about 0.4 of its atom's shortest bond.", "The values with spin–orbit coupling rest on a further run, with no atom moved and the spins started along c. All the others leave it out.", "With spin–orbit coupling a gap in r²SCAN is usually too narrow, so it needn't be nearer the real one than the gap without.", "The magnetic orders were compared without spin–orbit coupling, which is strong on Pt, and can change which is lowest."], "caution": "Some of these results are doubtful; see the notes after them.", "values": {"magnetic_order": "antiferromagnetic", "kind_of_order_is_decided_in_this_method": true, "net_moment_μB_per_formula_unit": 0.0, "site_moments_μB": {"Pt": [0.44, -0.44]}, "with_spin_orbit": {"sizes_of_spin_moments_μB": {"Pt": 0.41}}, "without_it_on_the_same_k_points": {"sizes_of_spin_moments_μB": {"Pt": 0.44}}, "list_of_orders": [{"order": "spins opposed in all of the Pt–Pt pairs at 4.19 Å, half at 5.64 Å and all at 6.39 Å", "energy_meV_per_magnetic_atom": -87}, {"order": "the ground state's order (spins opposed in all of the Pt–Pt pairs at 4.19 Å, half at 5.64 Å and none at 6.39 Å)", "energy_meV_per_magnetic_atom": -87}, {"order": "spins opposed in half of the Pt–Pt pairs at 4.19 Å, 1/4 at 5.64 Å and none at 6.39 Å", "energy_meV_per_magnetic_atom": -5.5}, {"order": "spins opposed in half of the Pt–Pt pairs at 4.19 Å, half at 5.64 Å and all at 6.39 Å", "energy_meV_per_magnetic_atom": -5.5}, {"order": "no moments", "energy_meV_per_magnetic_atom": 0}]}, "structure": {"cell": {"a": 9.304, "b": 6.436, "c": 8.348, "beta": 116.82}, "sites": [["Ca", "4e", 0, 0.4642, 0.25], ["Pt", "4a", 0, 0, 0], ["F", "4e", 0, 0.1101, 0.25], ["F", "8f", 0.0039, 0.3063, 0.971], ["F", "8f", 0.2362, 0.0074, 0.62]], "relaxed_in": "r²SCAN", "starting_structure": "a guess, made by putting other elements into another crystal's structure, and relaxing or resizing it with learned potentials"}, "ground_state": {"method": "r²SCAN", "program": "dft", "energy_above_hull_meV_per_atom": 106}, "notes_on_the_results": {"notes": ["By their coarse meshes of k-points, the list's energies can be several meV off.", "Spins are opposed in all of the Pt–Pt pairs at 4.17 Å and in half at 5.65 Å. The spins form alternating (001) layers, 3.7 Å apart. The pairs that F bridges at over 140° are Pt–F–Pt at 4.17 Å (143°), all opposed.", "This is the lowest state found from 12 collinear starts. The list's distances and energies, per Pt, are from rougher runs with fewer k-points, on the structure relaxed from parallel spins. With the two compared states relaxed and with the full k-points, this state lies 105 meV per Pt below the state without moments. The order that is lowest in the list has no final run to set against this one, so the pattern of the opposed spins is in doubt. The list leaves out further states, from −5.4 up. In the list, the state at 0 is a metal.", "Without a U, the gap in r²SCAN of a compound with moments on an open d shell can be several times too narrow."]}}